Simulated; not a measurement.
{"formula": "Ba2RuOF6", "space_group": "Cc", "property": "surface energy and band edges", "of": {"face": "(1 1 -1)", "terminations": ["F, with F at 0.37 Å and Ba at 0.47 Å beneath it as cut", "F, with O at 0.12 Å beneath it as cut"]}, "method": {"name": "r²SCAN on a slab", "program": "dft"}, "notes": ["The cut breaks 14.6 Ba–F (2.61 to 2.97 Å) and 1.8 Ru–O (1.82 Å) bonds per nm², for the two new faces together.", "The slab's two sides differ, so its energy and stress are their means, and any pair of numbers is in the order of the terminations.", "The slab is bare and stoichiometric. A learned potential (PET-OMat) chose its cut."], "caution": "Some of these results are doubtful; see the notes after them.", "structure": {"cell": {"a": 11.495, "b": 9.312, "c": 7.135, "beta": 125.66}, "sites": [["Ba", "4a", 0, 0.1204, 0], ["Ba", "4a", 0.2012, 0.3312, 0.6565], ["Ru", "4a", 0.3725, 0.0027, 0.5367], ["O", "4a", 0.3669, 0.0388, 0.7821], ["F", "4a", -0.0027, 0.1537, 0.3674], ["F", "4a", 0.0634, 0.4072, 0.1817], ["F", "4a", 0.1783, 0.09, 0.8711], ["F", "4a", 0.2769, 0.1924, 0.3923], ["F", "4a", 0.3175, 0.4612, 0.0513], ["F", "4a", 0.4708, 0.1799, 0.1883]], "relaxed_in": "r²SCAN", "starting_structure": "a guess, made by putting other elements into another crystal's structure, and relaxing or resizing it with learned potentials", "slab": {"atoms": 60, "thickness_A": 17.0, "surface_cell": {"a": 7.4, "b": 7.6, "gamma": 102.9}}}, "values": {"mean_surface_energy_J_per_m2": null, "ionisation_energy_eV": null, "electron_affinity_eV": null}, "ground_state": {"method": "r²SCAN", "program": "dft", "energy_above_hull_meV_per_atom": 6, "magnetic_order": "none"}, "notes_on_the_results": {"notes": ["As cut, the slab seems to have an electric field inside, from a polar cut or from charge that passes between its sides, and it wasn't relaxed. Another termination of this face needn't have one. Such a field tilts a slab's levels, and makes its energy depend on its thickness. So its figures are unreliable, and none is given as a value.", "The remaining notes are on the crystal's structure and ground state.", "In r²SCAN, a gap as narrow as this crystal's is often half the real one, or less."], "on_the_method": {"known_error": "None applies, since it gives no value."}}, "run_times": {"this_property": ["The learned potential PET-OMat, first guess at the structure, which DFT may not use (20 atoms): 11 s on 4 vCPUs (AMD EPYC).", "The learned potential PET-OMat, screening and relaxations of candidate slabs, 5 runs (at most 128 atoms): from 2.9 min (1 face) to 9.6 min (12 faces) on 16 vCPUs (AMD EPYC), summing to 24 min.", "r²SCAN relaxation in a fixed cell, 2 runs (12 k-points, cell with vacuum, 8 steps): 74 s (60 atoms) and 2.8 min (100 atoms) on 16 vCPUs (AMD EPYC).", "r²SCAN single point, 22 runs: from 16 s (20 atoms, 96 k-points) to 9.3 min (120 atoms, 32 k-points, cell with vacuum) on 16 vCPUs (AMD EPYC), summing to 49 min.", "r²SCAN single point with band energies (100 atoms, 12 k-points, bands at 17 k-points, cell with vacuum): 2.5 min on 16 vCPUs (AMD EPYC).", "r²SCAN single point with band energies, 2 runs (20 atoms, bands at 1 k-point): 13 s (45 k-points) and 16 s (60 k-points) on 4 vCPUs (AMD EPYC).", "HSE06 single point with band energies (20 atoms, 45 k-points, bands at 4 k-points): 60 s on 16 vCPUs (AMD EPYC).", "HSE06 single point (20 atoms, 45 k-points): 3.5 min on 16 vCPUs (AMD EPYC).", "HSE06 single point with band energies, 27 runs (20 atoms, 45 k-points): from 73 s (bands at 10 k-points) to 3.0 min (bands at 14 k-points) on 16 vCPUs (AMD EPYC), summing to 47 min.", "HSE06 single point (60 atoms, 6 k-points, cell with vacuum): 3.7 min on 16 vCPUs (AMD EPYC).", "Together these used 36 vCPU-hours.", "These runs were for 6 cuts of its faces together."]}}